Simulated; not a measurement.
{"series": "Ideal strengths of C40 TiSi2", "what_changes": "the load", "about": "These values are gathered from the members' own records, and the series may have further members that aren't given here. A pair of members is compared in the methods that have both. The methods disagree on it if two put it in opposite orders, each by more than any stated margin, and it's otherwise too close to tell if one is within that margin. Signs are counted likewise. A percentage is null where the mean size is within the margin. Agreement between methods doesn't show that they're right.", "quantities": [{"quantity": "the peak stress, in GPa", "methods_and_checks": [{"for": ["tension along [0 0 0 1]", "tension along [1 0 -1 0]", "tension along [2 -1 -1 0]"], "about": "The ideal strength is the first peak of the true stress against the engineering strain, along a path that keeps the cell's periodicity and the symmetry that the load leaves. It is an upper bound for a crystal with no defects, and real ones usually fail far below it. Each functional followed its own path in VASP 6.6.1 (a patched build). On the cases calculated so far, the main method missed its check against published measurements, most of them taken from abstracts or at second hand: the limit in tension should be at least the strength of the best whiskers, nanowires and sheets, and was 2.4 times that at the median of 31 axes. But it was over 10% below in 5, mostly fcc metals along [1 1 0], whose measurements are themselves doubtful. Over all, the order was right in 84% of the pairs whose measurements differ by over 30%."}, {"for": ["shear on (0 0 0 1) along [-1 2 -1 0]", "shear on (0 0 0 1) along [0 1 -1 0]", "shear on (1 1 -2 1) along [-1 2 -1 -3]"], "about": "The ideal strength is the first peak of the true stress against the engineering strain, along a path that keeps the cell's periodicity and the symmetry that the load leaves. It is an upper bound for a crystal with no defects, and real ones usually fail far below it. Each functional followed its own path in VASP 6.6.1 (a patched build). On the cases calculated so far, the main method missed its check against published measurements, most of them taken from abstracts or at second hand: a crystal's lowest limit in shear differed from the stress at an indenter's first pop-in by 38% (1.9 GPa) at the median of 22 crystals, and was the higher in 12, and the order was right in 83% of the pairs whose measurements differ by over 30%."}], "members": [{"member": "tension along [0 0 0 1]", "note": "In r²SCAN the path becomes unstable at about 11.5% strain and 30.4 GPa, which is 85% of its highest stress, by a soft phonon at Γ. Beyond that the crystal would leave this path. It may fail there, or turn into a less symmetric form that carries more, which wasn't followed.", "r2SCAN": 35.5, "PBEsol": 36.2, "RPBE": 31.9}, {"member": "tension along [1 0 -1 0]", "r2SCAN": 22.8, "PBEsol": 24.4, "RPBE": 21.0}, {"member": "tension along [2 -1 -1 0]", "r2SCAN": 24.6, "PBEsol": 26.7, "RPBE": 22.5}, {"member": "shear on (0 0 0 1) along [-1 2 -1 0]", "note": "In r²SCAN the path becomes unstable at about 26.6% strain and 17.4 GPa, which is 99% of its highest stress, by a long elastic wave that runs along about (0, -1, 0) in x, y and z and moves the atoms along (0.6, 0, 0.8). Beyond that the crystal would leave this path. It may fail there, or turn into a less symmetric form that carries more, which wasn't followed.", "r2SCAN": 17.5, "PBEsol": 17.1, "RPBE": 15.1}, {"member": "shear on (0 0 0 1) along [0 1 -1 0]", "r2SCAN": 15.0, "PBEsol": 14.7, "RPBE": 13.1}, {"member": "shear on (1 1 -2 1) along [-1 2 -1 -3]", "r2SCAN": 16.5, "PBEsol": 16.7, "RPBE": 14.5}], "agreement": {"margin": 0.2, "all methods": {"on_each_member's_sign": {"agree": 6, "disagree": 0}, "on_each_pair's_order": {"agree": 15, "disagree": 0}}, "PBEsol against r2SCAN": {"on_each_member's_sign": {"agree": 6, "disagree": 0}, "on_each_pair's_order": {"agree": 15, "disagree": 0}, "mean_difference": 0.65, "mean_absolute_difference_as_percent_of_the_mean_size": 4.0, "mean_absolute_difference_in_changes_between_members_as_percent_of_their_mean_size": 14.2}, "RPBE against r2SCAN": {"on_each_member's_sign": {"agree": 6, "disagree": 0}, "on_each_pair's_order": {"agree": 15, "disagree": 0}, "mean_difference": -2.3, "mean_absolute_difference_as_percent_of_the_mean_size": 10.5, "mean_absolute_difference_in_changes_between_members_as_percent_of_their_mean_size": 8.0}}}, {"quantity": "the strain at the peak, in per cent", "methods_and_checks": [{"for": ["tension along [0 0 0 1]", "tension along [1 0 -1 0]", "tension along [2 -1 -1 0]"], "about": "The ideal strength is the first peak of the true stress against the engineering strain, along a path that keeps the cell's periodicity and the symmetry that the load leaves. It is an upper bound for a crystal with no defects, and real ones usually fail far below it. Each functional followed its own path in VASP 6.6.1 (a patched build). On the cases calculated so far, the main method missed its check against published measurements, most of them taken from abstracts or at second hand: the limit in tension should be at least the strength of the best whiskers, nanowires and sheets, and was 2.4 times that at the median of 31 axes. But it was over 10% below in 5, mostly fcc metals along [1 1 0], whose measurements are themselves doubtful. Over all, the order was right in 84% of the pairs whose measurements differ by over 30%."}, {"for": ["shear on (0 0 0 1) along [-1 2 -1 0]", "shear on (0 0 0 1) along [0 1 -1 0]", "shear on (1 1 -2 1) along [-1 2 -1 -3]"], "about": "The ideal strength is the first peak of the true stress against the engineering strain, along a path that keeps the cell's periodicity and the symmetry that the load leaves. It is an upper bound for a crystal with no defects, and real ones usually fail far below it. Each functional followed its own path in VASP 6.6.1 (a patched build). On the cases calculated so far, the main method missed its check against published measurements, most of them taken from abstracts or at second hand: a crystal's lowest limit in shear differed from the stress at an indenter's first pop-in by 38% (1.9 GPa) at the median of 22 crystals, and was the higher in 12, and the order was right in 83% of the pairs whose measurements differ by over 30%."}], "members": [{"member": "tension along [0 0 0 1]", "note": "In r²SCAN the path becomes unstable at about 11.5% strain and 30.4 GPa, which is 85% of its highest stress, by a soft phonon at Γ. Beyond that the crystal would leave this path. It may fail there, or turn into a less symmetric form that carries more, which wasn't followed.", "r2SCAN": 20.0, "PBEsol": 20.0, "RPBE": 20.0}, {"member": "tension along [1 0 -1 0]", "r2SCAN": 12.5, "PBEsol": 15.0, "RPBE": 13.6}, {"member": "tension along [2 -1 -1 0]", "r2SCAN": 15.0, "PBEsol": 16.1, "RPBE": 15.0}, {"member": "shear on (0 0 0 1) along [-1 2 -1 0]", "note": "In r²SCAN the path becomes unstable at about 26.6% strain and 17.4 GPa, which is 99% of its highest stress, by a long elastic wave that runs along about (0, -1, 0) in x, y and z and moves the atoms along (0.6, 0, 0.8). Beyond that the crystal would leave this path. It may fail there, or turn into a less symmetric form that carries more, which wasn't followed.", "r2SCAN": 27.0, "PBEsol": 28.0, "RPBE": 26.7}, {"member": "shear on (0 0 0 1) along [0 1 -1 0]", "r2SCAN": 23.5, "PBEsol": 24.5, "RPBE": 24.0}, {"member": "shear on (1 1 -2 1) along [-1 2 -1 -3]", "r2SCAN": 24.5, "PBEsol": 26.8, "RPBE": 24.5}], "agreement": {"margin": 2.0, "all methods": {"on_each_member's_sign": {"agree": 6, "disagree": 0}, "on_each_pair's_order": {"agree": 12, "disagree": 0, "too_close_to_tell": 3}}, "PBEsol against r2SCAN": {"on_each_member's_sign": {"agree": 6, "disagree": 0}, "on_each_pair's_order": {"agree": 12, "disagree": 0, "too_close_to_tell": 3}, "mean_difference": 1.32, "mean_absolute_difference_as_percent_of_the_mean_size": 6.4, "mean_absolute_difference_in_changes_between_members_as_percent_of_their_mean_size": 15.8}, "RPBE against r2SCAN": {"on_each_member's_sign": {"agree": 6, "disagree": 0}, "on_each_pair's_order": {"agree": 13, "disagree": 0, "too_close_to_tell": 2}, "mean_difference": 0.217, "mean_absolute_difference_as_percent_of_the_mean_size": 1.6, "mean_absolute_difference_in_changes_between_members_as_percent_of_their_mean_size": 8.1}}}]}